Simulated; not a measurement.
{"material": "amorphous Si₆₈Al₃₂ oxide", "family": "silicate, aluminate and oxynitride glasses", "design": {"Al": 32, "Mg": 0, "Sr": 0, "La": 0, "Y": 0, "Sc": 0, "Ta": 0, "Ti": 0, "nitrogen": 0}, "nominal_atomic_percent": {"Si": 23.94, "Al": 11.27, "O": 64.79}, "method": "One small cell of this glass, which a learned potential quenched from the melt. r²SCAN in the DFT code relaxed the atoms without spin, in a cell whose volume the potential had set, and HSE06 was run on the result. A gap lies between a cell's highest filled and lowest empty levels at Γ, so tail and defect states count. The formation energy is from the elements' crystals and O₂ and N₂ molecules, with no correction. The quench is many orders of magnitude faster than any real melt's, and the glass has no hydrogen or pores, so a deposited film may be denser or lighter. This composition may crystallise or unmix when it is really melted.", "check_against_measurements": "None of these values has been checked against measurements.", "atoms_in_the_cell": {"Al": 10, "O": 53, "Si": 19}, "shows_crystalline_order": false, "formation_energy_ev_per_atom": -2.957, "r2scan_gap_ev": 4.737, "hse06_gap_ev": 5.865, "relaxation": {"converged": true, "steps": 5, "energy_change_ev": -0.082, "largest_force_left_ev_per_angstrom": 0.058}, "structure_from_the_learned_potential": {"cubic_cell_side_angstrom": 10.522, "positions_angstrom": {"Al": [[0.743, 1.565, 5.686], [3.869, 4.646, 7.416], [3.816, 2.496, 5.026], [2.768, 7.154, 2.229], [4.891, 0.706, 10.08], [4.375, 3.842, 9.899], [6.181, 3.314, 5.34], [7.893, 9.849, 0.216], [8.469, 1.779, 4.409], [1.766, 3.491, 9.958]], "O": [[9.721, 3.25, 1.851], [1.382, 10.209, 5.277], [4.741, 0.282, 1.24], [5.347, 10.166, 8.805], [2.301, 2.184, 5.67], [7.763, 0.266, 4.735], [3.407, 5.586, 2.506], [7.956, 2.618, 8.536], [8.091, 5.096, 2.552], [9.001, 7.246, 7.384], [1.536, 3.702, 2.853], [3.036, 3.787, 8.734], [5.99, 9.65, 6.282], [7.592, 2.587, 3.153], [9.25, 10.451, 1.096], [10.026, 2.126, 6.782], [0.949, 1.38, 1.831], [6.393, 4.826, 4.586], [3.02, 10.367, 3.231], [7.487, 3.422, 0.55], [4.664, 3.61, 6.245], [2.192, 7.942, 3.701], [0.354, 5.828, 6.273], [5.439, 1.588, 5.095], [6.473, 6.965, 2.995], [8.797, 4.621, 7.104], [1.368, 8.107, 6.646], [7.057, 0.829, 10.365], [1.123, 10.106, 10.517], [0.908, 2.066, 9.554], [5.056, 5.176, 8.831], [7.77, 2.695, 5.847], [9.878, 6.97, 9.966], [3.228, 0.97, 9.608], [5.476, 2.51, 9.728], [6.845, 8.819, 1.153], [1.727, 7.13, 0.824], [1.588, 6.622, 8.702], [10.282, 1.994, 4.14], [1.381, 0.04, 7.867], [4.35, 8.282, 2.062], [7.391, 6.457, 9.206], [5.517, 9.907, 3.681], [5.27, 7.687, 8.139], [8.315, 8.972, 9.296], [2.958, 5.869, 6.661], [0.525, 9.618, 2.733], [0.807, 4.821, 10.392], [8.495, 6.284, 4.934], [3.24, 3.632, 0.759], [3.574, 9.417, 6.902], [5.425, 6.745, 0.327], [3.972, 3.132, 3.407]], "Si": [[0.392, 2.607, 2.676], [9.258, 6.008, 6.368], [1.58, 6.564, 7.074], [5.898, 7.648, 1.634], [3.09, 4.031, 2.419], [8.682, 7.456, 8.977], [7.136, 2.354, 9.909], [1.992, 9.558, 6.759], [0.288, 10.476, 1.351], [1.756, 9.47, 3.744], [7.352, 5.83, 3.806], [1.683, 0.664, 9.397], [6.19, 0.074, 4.973], [8.164, 3.585, 2.018], [4.421, 9.941, 2.517], [0.88, 6.407, 10.167], [5.8, 6.613, 9.248], [8.744, 3.009, 7.168], [5.071, 9.235, 7.564]]}}, "structure_relaxed_by_dft": {"cubic_cell_side_angstrom": 10.522, "positions_angstrom": {"Al": [[0.741, 1.534, 5.708], [3.861, 4.665, 7.407], [3.806, 2.484, 5.04], [2.752, 7.146, 2.227], [4.885, 0.708, 10.069], [4.357, 3.845, 9.895], [6.175, 3.32, 5.291], [7.913, 9.847, 0.214], [8.473, 1.767, 4.41], [1.742, 3.492, 9.95]], "O": [[9.739, 3.27, 1.892], [1.378, 10.183, 5.275], [4.708, 0.311, 1.237], [5.341, 10.165, 8.795], [2.288, 2.172, 5.674], [7.779, 0.254, 4.758], [3.41, 5.584, 2.519], [7.953, 2.612, 8.534], [8.067, 5.111, 2.539], [9.028, 7.224, 7.404], [1.569, 3.679, 2.902], [3.025, 3.797, 8.729], [5.983, 9.63, 6.275], [7.597, 2.594, 3.169], [9.262, 10.499, 1.086], [10.01, 2.11, 6.777], [0.968, 1.407, 1.79], [6.369, 4.844, 4.565], [3.041, 10.358, 3.255], [7.52, 3.406, 0.558], [4.669, 3.614, 6.24], [2.173, 7.93, 3.699], [0.354, 5.824, 6.238], [5.436, 1.574, 5.096], [6.469, 6.982, 3.0], [8.823, 4.612, 7.099], [1.345, 8.104, 6.698], [7.045, 0.82, 10.353], [1.129, 10.126, 10.485], [0.88, 2.077, 9.516], [5.046, 5.188, 8.843], [7.758, 2.711, 5.837], [9.87, 6.963, 10.004], [3.224, 1.007, 9.586], [5.486, 2.528, 9.74], [6.841, 8.828, 1.149], [1.738, 7.141, 0.807], [1.528, 6.527, 8.694], [10.292, 1.956, 4.145], [1.38, 0.073, 7.833], [4.346, 8.295, 2.05], [7.394, 6.457, 9.21], [5.553, 9.916, 3.658], [5.263, 7.691, 8.149], [8.328, 8.96, 9.301], [2.952, 5.884, 6.649], [0.55, 9.642, 2.693], [0.808, 4.806, 10.463], [8.485, 6.272, 4.936], [3.252, 3.633, 0.77], [3.566, 9.416, 6.908], [5.433, 6.741, 0.34], [4.014, 3.139, 3.431]], "Si": [[0.414, 2.598, 2.688], [9.264, 6.009, 6.362], [1.558, 6.546, 7.077], [5.898, 7.664, 1.636], [3.106, 4.025, 2.437], [8.694, 7.446, 8.992], [7.143, 2.348, 9.915], [1.983, 9.544, 6.766], [0.3, 10.5, 1.32], [1.762, 9.466, 3.729], [7.344, 5.842, 3.8], [1.682, 0.687, 9.373], [6.202, 0.056, 4.976], [8.176, 3.59, 2.033], [4.43, 9.953, 2.506], [0.865, 6.39, 10.187], [5.805, 6.626, 9.258], [8.728, 3.006, 7.158], [5.064, 9.231, 7.562]]}}, "run_times": ["a learned potential's quench at 7 K/ps in LAMMPS, 4 melts to a run, 4 runs (398 to 403 atoms): 2,748 to 2,830 s each on 4 vCPUs (Intel Xeon).", "a learned potential's quench of 6 small cells in LAMMPS (82 atoms): 259 s on 4 vCPUs (AMD EPYC).", "r²SCAN relaxation, 6 runs (77 to 82 atoms): 16 to 92 s each on 16 vCPUs (AMD EPYC, Intel Xeon).", "r²SCAN single point, 6 runs (77 to 82 atoms): 5 to 17 s each on 16 vCPUs (AMD EPYC, Intel Xeon).", "HSE06 single point, 6 runs (77 to 82 atoms): 21 to 42 s each on 16 vCPUs (AMD EPYC, Intel Xeon)."]}